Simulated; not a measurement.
{"series": "Local modes of H_i–O_i in hexagonal La₂O₃, by charge", "what_changes": "the charge", "about": "These values are gathered from the members' own records, and the series may have further members that aren't given here. A pair of members is compared in the methods that have both. The methods disagree on it if two put it in opposite orders, each by more than any stated margin, and it's otherwise too close to tell if one is within that margin. Signs are counted likewise. A percentage is null where the mean size is within the margin. Agreement between methods doesn't show that they're right.", "quantities": [{"quantity": "the harmonic wavenumber of the highest local vibrational mode of the defect's light atoms and their neighbours, in cm⁻¹", "methods_and_checks": ["Plane-wave PAW DFT in VASP, by finite displacements, in cells of 64 to 224 sites. Each method relaxes the defect itself, on one fixed lattice. A mode counts as local only outside the host's phonon bands, so a defect with none may still vibrate faster than one whose mode lies in a gap between them. Another method's value is for the mode that is highest in r²SCAN, though it may not be that method's own highest. It's r²SCAN's value times their ratio, which may be from a smaller cell or fewer k-points. A small v is a vacancy. For modes of H, r²SCAN passed a check against 43 measured lines, mostly stretches, in Si, Ge, III–V and II–VI compounds and oxides. Taking the anharmonic fundamental where one is given, it was 3.3% off on average and 12% at worst, and its changes between defects in one host were 15% off, with the right sign in all 61 that were over 3%. Ten of those stretches have only a harmonic value, which was 5% too high on average. With the same anharmonic shifts, HSE06 was about 4% off (mostly too high), PBEsol 6% (mostly too low) and RPBE 3%."], "members": [{"member": "-1", "note": "In r²SCAN it lies 133% above the host's phonon bands. The light atom with the largest share is H (97%), which is nearest to O at 1.16 Å and O at 1.16 Å. Its form may be metastable in r²SCAN.", "r²SCAN": 1283.0, "HSE06": 1338.0, "PBEsol": 1246.0, "RPBE": 1274.0}, {"member": "+1", "note": "In r²SCAN it lies 538% above the host's phonon bands. The light atom with the largest share is H (94%), which is nearest to O at 0.97 Å and La at 2.42 Å.", "r²SCAN": 3519.0, "HSE06": 3621.0, "PBEsol": 3286.0, "RPBE": 3412.0}], "agreement": {"margin": 10.0, "all methods": {"on_each_member's_sign": {"agree": 2, "disagree": 0}, "on_each_pair's_order": {"agree": 1, "disagree": 0}}, "HSE06 against r²SCAN": {"on_each_member's_sign": {"agree": 2, "disagree": 0}, "on_each_pair's_order": {"agree": 1, "disagree": 0}, "mean_difference": 78.5, "mean_absolute_difference_as_percent_of_the_mean_size": 3.3, "mean_absolute_difference_in_changes_between_members_as_percent_of_their_mean_size": 2.1}, "PBEsol against r²SCAN": {"on_each_member's_sign": {"agree": 2, "disagree": 0}, "on_each_pair's_order": {"agree": 1, "disagree": 0}, "mean_difference": -135.0, "mean_absolute_difference_as_percent_of_the_mean_size": 5.6, "mean_absolute_difference_in_changes_between_members_as_percent_of_their_mean_size": 8.8}, "RPBE against r²SCAN": {"on_each_member's_sign": {"agree": 2, "disagree": 0}, "on_each_pair's_order": {"agree": 1, "disagree": 0}, "mean_difference": -58.0, "mean_absolute_difference_as_percent_of_the_mean_size": 2.4, "mean_absolute_difference_in_changes_between_members_as_percent_of_their_mean_size": 4.4}}}]}